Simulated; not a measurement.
{"reaction": "Si(CH3)4 + OH → Si(CH2)(CH3)3 + H2O", "what": "Abstraction in the gas: OH takes H from C.", "about": "One reaction of two uncharged molecules in the gas. The first is a precursor for atomic layer or chemical vapour deposition, a fragment of one or the product of its earlier exchanges, and the other a co-reactant, etchant, by-product or radical that it may meet. Such reactions run where doses overlap, and are only analogues of those on a surface. The reaction was listed by rule, so the same pair may react faster in another way, and its molecules may never have been made. Each is taken as a monomer, though some, such as BH3 and many of Al's, dimerise. Formulas show which atoms are joined, and no multiple bonds.", "method": {"program": "PySCF 2.15.1, in Gaussian basis sets with density fitting. Elements beyond Kr have scalar-relativistic core potentials, and lighter ones no relativity.", "search": "The learned potential OrbMol-v2 searched each molecule's shapes, conformers and spins. It sought the path from random guesses with the bonds half made, and by drawing the free molecules together, and followed each saddle down on both sides. Isomers of one complex are taken to interconvert freely.", "structures": "The lowest few forms of each molecule and the lowest path's saddles were relaxed in ωB97X-D3(BJ), in def2-TZVP with def2-SVP on C and H. So were that path's intermediates, and the reactants' complex and the deepest one where the potential binds them by over 34 kJ/mol, in one whole spin. That functional also gave the harmonic vibrations (by finite differences), the dipoles, the Mayer bond orders and the Hirshfeld charges, whose free atoms are spherical, spin-restricted Hartree–Fock ones.", "energies": "Single points on those structures in def2-TZVPD, with no counterpoise correction. ωB97M-V is the main method, and each molecule has the spin that is lowest in it. Open shells are unrestricted, and so is a singlet saddle, pair's complex or molecule with a partly filled d shell, where ωB97X-D3(BJ) finds that lower. Those states were tested for stability only in that functional, from which the others start. The d⁰ molecules of Cr, Ru and Os were tested too, unless a doubt says otherwise, but are taken as open shells only where all four functionals prefer that by 8 kJ/mol or more, since exact exchange favours it. Other singlet molecules are restricted and untested. r²SCAN has no exact exchange, and usually puts barriers too low. Spin–orbit coupling is left out, but for the levels of free O, OH and halogen atoms, which are from separate first-order PBE0 runs in our DFT code.", "CCSD(T)": "On restricted Hartree–Fock orbitals with a frozen core, in def2-TZVPP, plus MP2's change on going to def2-QZVPP. It isn't extrapolated to a complete basis. Transition metals' outer s and p shells, and the d shells of Ga to Br and In to I, are correlated in these valence bases with no counterpoise correction, which overbinds their saddles and complexes (by up to 26 kJ/mol, or 39%, in a few tests in MP2).", "thermal_terms": "Ideal gases at 1 bar, of rigid rotors with unscaled harmonic vibrations, each in one conformer. The entropy of modes under about 100 cm⁻¹ is damped by Grimme's formula. All the methods share these terms.", "rates": "Transition-state theory from the free reactants over each saddle, with Eckart's tunnelling. That is in series with their meeting, as hard spheres 5 Å across, and with the products' parting, by detailed balance with such a meeting (or for a single product, with its falling apart at kT/h). They're forward rates, in the limit of high pressure, with any complex in a steady state. An error of 10 kJ/mol changes one eightfold at 300 °C. The shared entropies' error can be tenfold too, and isn't in the spread."}, "known_errors": ["Against measurements on small molecules, ωB97M-V missed three of our five marks. Its reaction enthalpies are off by 7 kJ/mol on average (8%) in 27 cases with no transition metal, which passed, and by 20 (24%) in 14 with one, which missed. Its 16 rates of abstraction are off threefold on average, which passed. Its 12 other rates are off twentyfold, and their changes between like cases by 106%, which missed. The worst are its only two of transition metals: Ti(NMe2)4 with NH3 is ten million times too slow, for no known reason, and Fe(CO)4 with H2, which changes spin, 20,000 times too fast. Its 20 activation energies are off by 7 kJ/mol (42%), which missed. In that order CCSD(T), which lacks that Ti case, is off by 6%, 16%, elevenfold, eightfold and 21%. Four more cases have no calculated rate. Nearly all the rates are of silanes and germanes, and none is of Mo, W, Ru, Rh or Ir, nor of an exchange between centres, a silylation, an addition to an oxo or a transfer of O.", "In 47 random cases with a rate, most of them small, a separate search from other random starts gave one over ten times higher in 1 (2%), by 300,000 times, and over ten times lower in 2.", "DFT refines only the potential's lowest saddle for a stage, unless that fails. "], "molecules": {"Si(CH3)4": {"spin": "singlet", "reacting_bonds": ["C–H 1.10 Å, order 0.93"], "charges_e": ["C -0.24"], "dipole_D": 0.0, "symmetry_number": 12}, "OH": {"spin": "doublet", "dipole_D": 1.75, "symmetry_number": 1}, "Si(CH2)(CH3)3": {"spin": "doublet", "dipole_D": 0.05, "symmetry_number": 1}, "H2O": {"spin": "singlet", "reacting_bonds": ["O–H 0.96 Å, order 1.00"], "dipole_D": 2.05, "symmetry_number": 2}}, "reaction_enthalpy_at_298_K_kJ_mol": {"ωB97M-V": -64.8, "PW6B95-D3(BJ)": -64.5, "PBE0-D3(BJ)": -66.4, "r²SCAN-D4": -72.6, "CCSD(T)": -72.1, "range": "8.1 kJ/mol, 12% of their mean size", "signs": "agree"}, "of_which_zero_point_kJ_mol": -2.8, "reaction_entropy_at_298_K_J_mol_K": 38.0, "ωB97M-V_reaction_free_energy_at_1_bar_kJ_mol": {"100 °C": -78.7, "200 °C": -82.2, "300 °C": -85.6, "400 °C": -88.9}, "paths": [{"whole_spin": "doublet", "tries": 300, "path": "The lowest found. A lower one may exist.", "stages": [{"saddle_between": "the reactants' complex and the products' complex, by descents on the potential, whose saddle is like this one", "imaginary_mode_cm-1": "524i", "enthalpy_over_the_free_reactants_at_298_K_kJ_mol": {"ωB97M-V": 0.6, "PW6B95-D3(BJ)": -9.8, "PBE0-D3(BJ)": -14.2, "r²SCAN-D4": -25.8, "CCSD(T)": 5.7, "range": "31.5 kJ/mol, 281% of their mean size", "signs": "differ"}, "of_which_zero_point_kJ_mol": -5.4, "entropy_at_298_K_J_mol_K": -107.0, "parting": ["C–H 1.19 Å, order 0.71"], "forming": ["O–H 1.38 Å, order 0.34"], "charge_on_the_first_reactants_atoms_e": 0.08, "spin_on_them": 0.34, "structure_Å": "C 0.00 0.00 0.00; H 0.13 0.83 0.84; H 0.21 0.50 -0.96; H -1.05 -0.32 0.04; Si 1.25 -1.30 0.51; C 1.20 -2.72 -0.71; H 0.20 -3.19 -0.74; H 1.93 -3.50 -0.43; H 1.45 -2.39 -1.73; C 0.81 -1.90 2.23; H -0.19 -2.37 2.24; H 1.54 -2.64 2.59; H 0.79 -1.06 2.94; C 2.95 -0.51 0.52; H 2.97 0.35 1.20; H 3.23 -0.16 -0.49; H 3.72 -1.23 0.85; O 0.19 1.86 1.76; H -0.48 2.43 1.35"}]}], "rates": {"°C": [100, 200, 300, 400], "log10_rate_constant_cm3_per_molecule_and_s": {"ωB97M-V": [-12.1, -12.1, -12.0, -11.9], "PW6B95-D3(BJ)": [-10.8, -11.0, -11.1, -11.2], "PBE0-D3(BJ)": [-10.2, -10.5, -10.7, -10.8], "r²SCAN-D4": [-9.3, -9.5, -9.7, -10.0], "CCSD(T)": [-12.8, -12.6, -12.5, -12.3], "range": [3.5, 3.1, 2.8, 2.3]}, "ωB97M-V_log10_chance_per_collision": [-2.9, -2.9, -2.9, -2.8], "ωB97M-V_limited_at_300_°C_by": "a saddle", "ωB97M-V_tunnelling_factor_at_the_highest_saddle": [1.1, 1.1, 1.1, 1.0]}, "run_times": ["search over shapes, conformers and spins, with the learned potential OrbMol-v2, 4 runs (2 to 17 atoms): 9 to 30 s each on 4 vCPUs (AMD EPYC, Intel Xeon).", "ωB97X-D3(BJ) relaxations and vibrations, and single points in four functionals, in PySCF (17 atoms): 282 s on 8 vCPUs (AMD EPYC).", "ωB97X-D3(BJ) relaxations and vibrations, and single points in four functionals, in PySCF, 3 runs (2 to 16 atoms): 7 to 854 s each on 4 vCPUs (AMD EPYC).", "search for a reaction's path, with the learned potential OrbMol-v2, 2 runs (19 atoms): 354 to 395 s each on 16 vCPUs (AMD EPYC, Intel Xeon).", "ωB97X-D3(BJ) saddle search and vibrations, and single points in four functionals, in PySCF (19 atoms): 845 s on 8 vCPUs (AMD EPYC).", "CCSD(T) in a triple-zeta basis, and MP2 in that and a quadruple-zeta one, in PySCF (19 atoms): 6,870 s on 32 vCPUs (Intel Xeon).", "CCSD(T) in a triple-zeta basis, and MP2 in that and a quadruple-zeta one, in PySCF, 2 runs (16 to 17 atoms): 1,135 to 2,782 s each on 16 vCPUs (AMD EPYC).", "CCSD(T) in a triple-zeta basis, and MP2 in that and a quadruple-zeta one, in PySCF, 2 runs (2 to 3 atoms): 5 s each on 4 vCPUs (AMD EPYC)."]}